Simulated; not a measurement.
{"reaction": "TaH3Cp2 + SiCl2 → TaH2(SiHCl2)Cp2", "what": "Insertion in the gas: SiCl2 inserts into the Ta–H bond.", "abbreviations": {"Cp": "cyclopentadienyl, C5H5"}, "about": "One reaction of two uncharged molecules in the gas. The first is a precursor for atomic layer or chemical vapour deposition, a fragment of one or the product of its earlier exchanges, and the other a co-reactant, etchant, by-product or radical that it may meet. Such reactions run where doses overlap, and are only analogues of those on a surface. The reaction was listed by rule, so the same pair may react faster in another way, and its molecules may never have been made. Each is taken as a monomer, though some, such as BH3 and many of Al's, dimerise. Formulas show which atoms are joined, and no multiple bonds.", "method": {"program": "PySCF 2.15.1, in Gaussian basis sets with density fitting. Elements beyond Kr have scalar-relativistic core potentials, and lighter ones no relativity.", "search": "The learned potential OrbMol-v2 searched each molecule's shapes, conformers and spins. It sought the path from random guesses with the bonds half made, and by drawing the free molecules together, and followed each saddle down on both sides. Isomers of one complex are taken to interconvert freely.", "structures": "The lowest few forms of each molecule and the lowest path's saddles were relaxed in ωB97X-D3(BJ), in def2-TZVP with def2-SVP on C and H. So were that path's intermediates, and the reactants' complex and the deepest one where the potential binds them by over 34 kJ/mol, in one whole spin. That functional also gave the harmonic vibrations (by finite differences), the dipoles, the Mayer bond orders and the Hirshfeld charges, whose free atoms are spherical, spin-restricted Hartree–Fock ones.", "energies": "Single points on those structures in def2-TZVPD, with no counterpoise correction. ωB97M-V is the main method, and each molecule has the spin that is lowest in it. Open shells are unrestricted, and so is a singlet saddle, pair's complex or molecule with a partly filled d shell, where ωB97X-D3(BJ) finds that lower. Those states were tested for stability only in that functional, from which the others start. The d⁰ molecules of Cr, Ru and Os were tested too, unless a doubt says otherwise, but are taken as open shells only where all four functionals prefer that by 8 kJ/mol or more, since exact exchange favours it. Other singlet molecules are restricted and untested. r²SCAN has no exact exchange, and usually puts barriers too low. Spin–orbit coupling is left out, but for the levels of free O, OH and halogen atoms, which are from separate first-order PBE0 runs in our DFT code.", "thermal_terms": "Ideal gases at 1 bar, of rigid rotors with unscaled harmonic vibrations, each in one conformer. The entropy of modes under about 100 cm⁻¹ is damped by Grimme's formula. All the methods share these terms.", "rates": "Transition-state theory from the free reactants over each saddle, with Eckart's tunnelling. That is in series with their meeting, as hard spheres 5 Å across, and with the products' parting, by detailed balance with such a meeting (or for a single product, with its falling apart at kT/h). They're forward rates, in the limit of high pressure, with any complex in a steady state. An error of 10 kJ/mol changes one eightfold at 300 °C. The shared entropies' error can be tenfold too, and isn't in the spread."}, "known_errors": ["Against measurements on small molecules, ωB97M-V missed three of our five marks. Its reaction enthalpies are off by 7 kJ/mol on average (8%) in 27 cases with no transition metal, which passed, and by 20 (24%) in 14 with one, which missed. Its 16 rates of abstraction are off threefold on average, which passed. Its 12 other rates are off twentyfold, and their changes between like cases by 106%, which missed. The worst are its only two of transition metals: Ti(NMe2)4 with NH3 is ten million times too slow, for no known reason, and Fe(CO)4 with H2, which changes spin, 20,000 times too fast. Its 20 activation energies are off by 7 kJ/mol (42%), which missed. In that order CCSD(T), which lacks that Ti case, is off by 6%, 16%, elevenfold, eightfold and 21%. Four more cases have no calculated rate. Nearly all the rates are of silanes and germanes, and none is of Mo, W, Ru, Rh or Ir, nor of an exchange between centres, a silylation, an addition to an oxo or a transfer of O.", "In 47 random cases with a rate, most of them small, a separate search from other random starts gave one over ten times higher in 1 (2%), by 300,000 times, and over ten times lower in 2.", "DFT refines only the potential's lowest saddle for a stage, unless that fails. "], "molecules": {"TaH3Cp2": {"spin": "singlet", "reacting_bonds": ["Ta–H 1.77 Å, order 0.92"], "charges_e": ["Ta +0.25"], "dipole_D": 2.84, "symmetry_number": 2}, "SiCl2": {"spin": "singlet", "dipole_D": 0.89, "symmetry_number": 2}, "TaH2(SiHCl2)Cp2": {"spin": "singlet", "reacting_bonds": ["Ta–Si 2.52 Å, order 0.94", "Si–H 1.48 Å, order 0.94"], "charges_e": ["Ta +0.24", "Si +0.17"], "dipole_D": 6.43, "symmetry_number": 1}}, "the_parted_bond_in_the_product": "Ta–H 3.45 Å, order 0.00", "reaction_enthalpy_at_298_K_kJ_mol": {"ωB97M-V": -213.9, "PW6B95-D3(BJ)": -228.1, "PBE0-D3(BJ)": -237.3, "r²SCAN-D4": -227.3, "range": "23.4 kJ/mol, 10% of their mean size", "signs": "agree"}, "of_which_zero_point_kJ_mol": 10.2, "reaction_entropy_at_298_K_J_mol_K": -182.1, "ωB97M-V_reaction_free_energy_at_1_bar_kJ_mol": {"100 °C": -145.5, "200 °C": -126.8, "300 °C": -108.2, "400 °C": -89.8}, "paths": [{"whole_spin": "singlet", "tries": 208, "path": "The lowest found. A lower one may exist.", "stages": [{"imaginary_mode_cm-1": "155i", "enthalpy_over_the_free_reactants_at_298_K_kJ_mol": {"ωB97M-V": -47.4, "PW6B95-D3(BJ)": -65.6, "PBE0-D3(BJ)": -68.3, "r²SCAN-D4": -64.2, "range": "20.9 kJ/mol, 34% of their mean size", "signs": "agree"}, "of_which_zero_point_kJ_mol": 6.5, "entropy_at_298_K_J_mol_K": -176.2, "parting": ["Ta–H 1.85 Å, order 0.44"], "forming": ["Ta–Si 2.87 Å, order 0.59", "Si–H 1.65 Å, order 0.48"], "charge_on_the_first_reactants_atoms_e": 0.39, "structure_Å": "Ta 0.00 0.00 0.00; C -1.58 1.57 0.93; H -2.11 2.27 0.30; C -1.99 0.25 1.25; H -2.91 -0.24 0.91; C -1.01 -0.32 2.12; H -1.04 -1.32 2.55; C 0.01 0.64 2.32; H 0.90 0.53 2.94; C -0.34 1.81 1.59; H 0.24 2.73 1.53; C 0.03 -1.27 -2.06; H 0.22 -0.73 -2.99; C -1.24 -1.48 -1.46; H -2.20 -1.16 -1.87; C -1.04 -2.23 -0.27; H -1.82 -2.55 0.42; C 0.35 -2.40 -0.09; H 0.84 -2.90 0.74; C 1.01 -1.83 -1.22; H 2.09 -1.80 -1.38; H 1.00 1.55 -0.11; H 1.61 -0.17 0.67; H -0.56 1.09 -1.24; Cl 1.36 3.37 -2.03; Si 2.04 1.46 -1.38; Cl 3.62 2.07 -0.09"}], "lowest_complexes_found": [{"what": "the reactants' complex", "enthalpy_over_the_free_reactants_at_298_K_kJ_mol": {"ωB97M-V": -77.9, "PW6B95-D3(BJ)": -91.8, "PBE0-D3(BJ)": -94.4, "r²SCAN-D4": -88.7, "range": "16.5 kJ/mol, 19% of their mean size", "signs": "agree"}, "entropy_at_298_K_J_mol_K": -167.0, "parting": ["Ta–H 1.83 Å, order 0.51"], "forming": ["Ta–Si 3.44 Å, order 0.23", "Si–H 1.68 Å, order 0.42"], "charge_on_the_first_reactants_atoms_e": 0.29}]}], "rates": {"°C": [100, 200, 300, 400], "log10_rate_constant_cm3_per_molecule_and_s": {"ωB97M-V": [-9.7, -10.5, -11.3, -11.9], "PW6B95-D3(BJ)": [-9.6, -9.6, -9.9, -10.6], "PBE0-D3(BJ)": [-9.6, -9.6, -9.8, -10.4], "r²SCAN-D4": [-9.6, -9.6, -10.0, -10.7], "range": [0.1, 0.9, 1.5, 1.5]}, "ωB97M-V_log10_chance_per_collision": [-0.1, -1.0, -1.8, -2.5], "ωB97M-V_limited_at_300_°C_by": "a saddle", "ωB97M-V_tunnelling_factor_at_the_highest_saddle": [1.0, 1.0, 1.0, 1.0]}, "doubts": ["A single product has to lose its energy in collisions, so at a reactor's low pressure the rate can be far lower, or the product may fall apart in another way.", "Some of these results are doubtful; see the notes after them."], "notes_on_the_results": {"doubts": ["Its highest saddle lies below the free reactants in electronic energy, where transition-state theory overstates the rate. No barrier was sought on the way into the complex before it."]}, "run_times": ["search over shapes, conformers and spins, with the learned potential OrbMol-v2, 2 runs (3 to 24 atoms): 10 to 188 s each on 4 vCPUs (AMD EPYC).", "ωB97X-D3(BJ) relaxations and vibrations, and single points in four functionals, in PySCF (24 atoms): 2,384 s on 8 vCPUs (AMD EPYC).", "ωB97X-D3(BJ) relaxations and vibrations, and single points in four functionals, in PySCF (3 atoms): 74 s on 4 vCPUs (AMD EPYC).", "search over shapes, conformers and spins, with the learned potential OrbMol-v2 (27 atoms): 184 s on 16 vCPUs (AMD EPYC).", "ωB97X-D3(BJ) relaxations and vibrations, and single points in four functionals, in PySCF (27 atoms): 3,938 s on 16 vCPUs (AMD EPYC).", "search for a reaction's path, with the learned potential OrbMol-v2, 2 runs (27 atoms): 1,534 to 1,552 s each on 16 vCPUs (AMD EPYC).", "ωB97X-D3(BJ) saddle search and vibrations, and single points in four functionals, in PySCF (27 atoms): 3,864 s on 16 vCPUs (AMD EPYC).", "ωB97X-D3(BJ) relaxation of a complex, its vibrations, and single points in four functionals, in PySCF (27 atoms): 3,925 s on 16 vCPUs (Intel Xeon)."]}